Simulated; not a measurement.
{"material": "R-3m Bi(01-12) on P2₁/c ZrO₂(11-1)", "family": "metals on semiconductors and insulators", "design": {"substrate": "ZrO2", "film": "Bi", "fit": 1}, "method": "One abrupt interface between two stoichiometric slabs in vacuum, at 0 K, with the film strained to the substrate. Each crystal was relaxed beforehand in r²SCAN+rVV10 in VASP. The learned potential PET-MAD ranked its faces and endings, and with D3 chose the arrangement, and but for a ferromagnet set the film's thinning and inner displacements and each slab's far face, which DFT holds as they are. r²SCAN+rVV10 in our DFT code (PAW, 480 eV, dipole correction) relaxed up to 6 Å on each side of the interface, and the same atoms of each slab alone, for up to three pairs of endings. The values are those of the pair with the highest work of separation less what its two cuts cost in the potential. Band edges are those of the unstrained bulk crystals in HSE06, plus any spin–orbit shift from r²SCAN in VASP, lined up by the atoms' potentials in each slab's middle, and followed to the interface along any field there.", "check_against_measurements": {"summary": "The barriers were compared with published measurements on 249 pairs, whatever face was measured and with a pair's two barriers related by its measured gap, and were 0.45 eV off for electrons and 0.53 for holes (root mean square), with the largest misses on wide gaps. Their differences between two substrates under one metal beat predicting none, though for electrons only narrowly without the gaps of over 5 eV, but those between two metals on one substrate didn't: they were 0.44 eV off against 0.38, though 70% of those measured at 0.2 eV or more had the right sign. The works were compared with those of 62 pairs, mostly from liquid drops on ceramics or glass and then raised by 28% (the median by which the solid metals' calculated surface energies exceed their liquids' measured surface tensions), and were 0.76 J/m² too high on average, most of all on nitrides, SiC and diamond, and their differences were worse than predicting none (1.04 against 0.54 J/m²). The dipole is unchecked. Where two metals' barriers were calculated to differ by 0.65 eV or more, the measured difference was typically a third of that, so a ranking of metals is the calculation's, and may not hold in real contacts. The 25 electron barriers that were calculated at 0.6 eV or less, with 1.5 eV or more for holes, were 0.5 eV too low on average. About a fifth of the library was added after this comparison: most of its magnets, ordered alloys and semimetals, every crystal of over 24 atoms, and those with Pr, Nd or a noble gas. Eleven electron barriers with those metals, seven of them Cr's, were then 0.77 eV off, or 0.43 without Cr on BN, which was 2.2 eV too low. Three more were stopped unfinished.", "properties": {"electron barrier": {"bar": "missed, with an error in a change of substrate of 0.63 eV, against a bar of 0.40 and 1.31 for predicting no change", "least_change_taken_as_resolved": "0.65 eV"}, "hole barrier": {"bar": "missed, with an error in a change of substrate of 0.80 eV, against a bar of 0.40 and 1.71 for predicting no change", "least_change_taken_as_resolved": "0.8 eV"}}, "failed": {"a barrier's change between two metals on one substrate": "an error of 0.44 eV, against a bar of 0.40 and 0.38 for predicting no change", "work of separation": "an error in a change of 1.04 J/m², against a bar of 0.45 and 0.54 for predicting no change"}}, "warnings": ["Nothing tests whether the two crystals would react, or whether this interface could be grown. Other faces, endings or oxygen contents can give very different values."], "caution": "Some of these results are doubtful; see the notes after them.", "substrate": {"formula": "ZrO2", "space_group": "P2_1/c", "lattice_lengths_A": [5.141, 5.22, 5.318], "face": "(11-1)", "cells_in_the_ending": 1, "outer_planes_before_relaxing": "O, O₂ at 0.5 Å, Zr₂O at 1.0 Å, Zr₂O at 1.4 Å", "hse06_gap_eV": 5.2, "spin_orbit_coupling_included": true, "bare_ionisation_energy_eV": 7.84, "bare_electron_affinity_eV": 2.64}, "film": {"formula": "Bi", "space_group": "R-3m", "lattice_lengths_A": [4.524, 4.524, 12.052], "face": "(01-12)", "cells_in_the_ending": 1, "outer_planes_before_relaxing": "Bi₂, Bi₂ at 3.4 Å", "bare_work_function_eV": 4.11}, "fit": "4 cells of Bi(01-12) on 2 of ZrO₂(11-1), with [20-2-1] along [101], in 89.0 Å² and 176 atoms; the film is strained by +3.8% and −1.1% in the plane and −0.3% along its normal", "values": {"electron_barrier_eV": 1.44, "hole_barrier_eV": 3.77, "work_of_separation_J_per_m2": 0.47, "shortest_distance_across_A": 2.53, "interface_dipole_eV": 0.03}, "standard_errors": {}, "definitions": {"electron_barrier_eV": "The substrate's conduction edge less the Fermi level.", "hole_barrier_eV": "The Fermi level less the substrate's valence edge.", "work_of_separation_J_per_m2": "The energy to part the interface into two relaxed slabs, with the film still strained.", "shortest_distance_across_A": "The shortest distance between an atom of the substrate and one of the film.", "interface_dipole_eV": "How far joining raises the film's levels against the substrate's, from where a common vacuum level puts them."}, "search": ["the learned potential PET-MAD, with D3's dispersion, relaxed 32 placings, and has a work of separation of 0.50 J/m² for this one", "ZrO₂ ends, before relaxing and in one cell of its face, in O, O₂ at 0.5 Å, Zr₂O at 1.0 Å, Zr₂O at 1.4 Å", "Bi ends, before relaxing and in one cell of its face, in Bi₂, Bi₂ at 3.4 Å"], "other_endings": [], "bonding": "shortest distance across 2.53 Å (Bi–O, the film's atom first); contacts within 1.17 times their covalent radii and 0.7 Å of both atoms' shortest: Bi–Zr 4.5 per nm² at 3.48–3.59 Å", "structure": {"cell_A": [[6.774, 0.0, 0.0], [-0.273, 13.133, 0.0], [0.0, 0.0, 44.8]], "symbols": "O O O Zr O Zr Zr O Zr O O O O O O Zr O Zr Zr O Zr O O O O O O Zr O Zr Zr O Zr O O O O O O Zr O Zr Zr O Zr O O O O O O Zr O Zr Zr O Zr O O O O O O Zr O Zr Zr O Zr O O O O O O Zr O Zr Zr O Zr O O O O O O Zr O Zr Zr O Zr O O O O O O Zr O Zr Zr O Zr O O O O O O Zr O Zr Zr O Zr O O O O O O Zr O Zr Zr O Zr O O O O O O Zr O Zr Zr O Zr O O O Bi Bi Bi Bi Bi Bi Bi Bi Bi Bi Bi Bi Bi Bi Bi Bi Bi Bi Bi Bi Bi Bi Bi Bi Bi Bi Bi Bi Bi Bi Bi Bi", "substrate_atoms": 144, "positions_from_the_learned_potential_A": [[4.4, 2.14, 7.26], [1.41, 1.27, 7.71], [6.15, 4.51, 7.8], [6.16, 2.23, 8.16], [6.01, 0.11, 8.19], [4.51, 5.89, 8.43], [1.16, 5.18, 8.71], [3.12, 4.3, 8.41], [3.01, 2.24, 8.7], [3.23, 0.07, 9.23], [1.01, 3.2, 9.41], [4.98, 2.36, 9.76], [4.26, 6.18, 10.4], [1.47, 5.46, 10.79], [2.77, 2.03, 10.99], [6.24, 6.39, 11.33], [6.05, 4.34, 11.48], [1.25, 3.4, 11.57], [4.73, 2.78, 11.75], [6.7, 1.85, 11.88], [2.96, 6.4, 12.03], [3.22, 4.19, 12.35], [4.5, 0.75, 12.53], [4.93, 6.53, 12.91], [1.03, 3.82, 13.59], [4.98, 3.03, 13.97], [2.74, 6.17, 14.16], [2.99, 3.96, 14.49], [2.79, 1.92, 14.65], [4.75, 1.02, 14.75], [1.48, 0.35, 14.91], [-0.09, 6.01, 15.02], [6.49, 3.98, 15.18], [-0.03, 1.76, 15.51], [4.5, 4.9, 15.7], [1.68, 4.11, 16.08], [4.55, 1.4, 16.76], [1.73, 0.62, 17.14], [6.26, 3.75, 17.33], [6.51, 1.54, 17.66], [2.79, 6.07, 17.81], [4.75, 5.17, 17.92], [1.48, 4.5, 18.08], [3.44, 3.6, 18.19], [3.24, 1.56, 18.34], [-0.03, 5.91, 18.67], [1.25, 2.48, 18.86], [5.2, 1.7, 19.24], [4.55, 5.55, 19.93], [1.72, 4.78, 20.31], [3.0, 1.33, 20.5], [6.51, 5.69, 20.8], [6.3, 3.67, 20.98], [1.49, 2.74, 21.06], [4.99, 2.11, 21.24], [0.17, 1.18, 21.35], [3.24, 5.7, 21.49], [3.46, 3.48, 21.84], [4.76, 0.07, 22.06], [5.21, 5.92, 22.44], [1.26, 3.13, 23.09], [5.22, 2.33, 23.42], [2.99, 5.43, 23.61], [3.25, 3.26, 24.05], [3.12, 1.21, 24.42], [5.06, 0.32, 24.12], [4.96, 6.2, 24.41], [0.22, 5.37, 24.62], [0.04, 3.27, 24.67], [0.11, 1.03, 24.97], [4.8, 4.23, 25.08], [1.87, 3.38, 25.59], [0.88, 8.71, 7.26], [4.66, 7.84, 7.71], [2.62, 11.07, 7.8], [2.64, 8.8, 8.16], [2.48, 6.68, 8.19], [0.99, 12.46, 8.43], [4.41, 11.75, 8.71], [6.37, 10.86, 8.41], [6.26, 8.8, 8.7], [6.48, 6.64, 9.23], [4.26, 9.76, 9.41], [1.45, 8.93, 9.76], [0.74, 12.74, 10.4], [4.72, 12.02, 10.79], [6.02, 8.6, 10.99], [2.72, 12.96, 11.33], [2.53, 10.91, 11.48], [4.5, 9.97, 11.57], [1.21, 9.34, 11.75], [3.17, 8.42, 11.88], [6.21, 12.96, 12.03], [6.47, 10.76, 12.35], [0.97, 7.32, 12.53], [1.4, 13.1, 12.91], [4.28, 10.39, 13.59], [1.46, 9.6, 13.97], [5.99, 12.74, 14.16], [6.24, 10.52, 14.49], [6.04, 8.49, 14.65], [1.23, 7.58, 14.75], [4.73, 6.92, 14.91], [3.16, 12.58, 15.02], [2.96, 10.54, 15.18], [3.22, 8.33, 15.51], [0.97, 11.47, 15.7], [4.93, 10.68, 16.08], [1.03, 7.97, 16.76], [4.98, 7.18, 17.14], [2.74, 10.32, 17.33], [2.99, 8.1, 17.66], [6.04, 12.64, 17.81], [1.23, 11.73, 17.92], [4.73, 11.07, 18.08], [-0.09, 10.16, 18.19], [6.49, 8.13, 18.34], [3.22, 12.48, 18.67], [4.5, 9.05, 18.86], [1.68, 8.26, 19.24], [1.03, 12.12, 19.93], [4.97, 11.35, 20.31], [6.25, 7.89, 20.49], [2.99, 12.26, 20.8], [2.78, 10.23, 20.97], [4.74, 9.31, 21.06], [1.46, 8.68, 21.24], [3.42, 7.75, 21.35], [6.49, 12.27, 21.49], [-0.06, 10.05, 21.84], [1.23, 6.63, 22.05], [1.68, 12.48, 22.43], [4.51, 9.69, 23.08], [1.7, 8.89, 23.42], [6.24, 12.0, 23.61], [6.5, 9.83, 24.05], [6.37, 7.78, 24.41], [1.54, 6.88, 24.12], [1.44, 12.76, 24.41], [3.47, 11.93, 24.61], [3.28, 9.84, 24.66], [3.36, 7.59, 24.97], [1.27, 10.79, 25.07], [5.11, 9.95, 25.57], [6.14, 2.93, 37.54], [5.72, 6.42, 37.51], [6.01, 6.24, 34.47], [5.76, 3.16, 34.48], [2.31, 6.31, 30.99], [5.38, 6.56, 30.95], [5.73, 6.37, 27.93], [5.51, 3.28, 27.98], [6.0, 9.49, 37.54], [5.58, 12.99, 37.51], [5.87, 12.81, 34.47], [5.63, 9.73, 34.48], [2.18, 12.93, 30.93], [5.25, 13.07, 30.94], [5.57, 12.9, 27.92], [5.36, 9.82, 27.94], [2.68, 6.21, 37.54], [2.26, 9.71, 37.51], [2.56, 9.53, 34.47], [2.31, 6.45, 34.48], [5.71, 9.63, 31.12], [1.97, 9.83, 31.05], [2.27, 9.61, 28.03], [2.0, 6.52, 27.97], [2.54, 12.78, 37.54], [2.4, 3.14, 37.51], [2.69, 2.96, 34.47], [2.17, 13.01, 34.48], [5.86, 3.04, 31.0], [2.12, 3.24, 31.1], [2.41, 3.08, 27.93], [1.84, 13.12, 27.9]], "relaxed_positions_A": [[4.4, 2.14, 7.26], [1.41, 1.27, 7.71], [6.15, 4.51, 7.8], [6.16, 2.23, 8.16], [6.01, 0.11, 8.19], [4.51, 5.89, 8.43], [1.16, 5.18, 8.71], [3.12, 4.3, 8.41], [3.01, 2.24, 8.7], [3.23, 0.07, 9.23], [1.01, 3.2, 9.41], [4.98, 2.36, 9.76], [4.26, 6.18, 10.4], [1.47, 5.46, 10.79], [2.77, 2.03, 10.99], [6.24, 6.39, 11.33], [6.05, 4.34, 11.48], [1.25, 3.4, 11.57], [4.73, 2.78, 11.75], [6.7, 1.85, 11.88], [2.96, 6.4, 12.03], [3.22, 4.19, 12.35], [4.5, 0.75, 12.53], [4.93, 6.53, 12.91], [1.03, 3.82, 13.59], [4.98, 3.03, 13.97], [2.74, 6.17, 14.16], [2.99, 3.96, 14.49], [2.79, 1.92, 14.65], [4.75, 1.02, 14.75], [1.48, 0.35, 14.91], [-0.09, 6.01, 15.02], [6.49, 3.98, 15.18], [-0.03, 1.76, 15.51], [4.5, 4.9, 15.7], [1.68, 4.11, 16.08], [4.55, 1.4, 16.76], [1.73, 0.62, 17.14], [6.26, 3.75, 17.33], [6.51, 1.54, 17.66], [2.79, 6.07, 17.81], [4.75, 5.17, 17.92], [1.48, 4.5, 18.08], [3.44, 3.6, 18.19], [3.24, 1.56, 18.34], [-0.03, 5.91, 18.67], [1.25, 2.48, 18.86], [5.2, 1.7, 19.24], [4.55, 5.55, 19.93], [1.72, 4.78, 20.3], [3.01, 1.33, 20.49], [6.51, 5.69, 20.82], [6.3, 3.67, 20.97], [1.49, 2.75, 21.08], [4.98, 2.11, 21.26], [0.17, 1.18, 21.34], [3.24, 5.7, 21.5], [3.46, 3.49, 21.84], [4.76, 0.06, 22.06], [5.21, 5.92, 22.43], [1.25, 3.13, 23.08], [5.21, 2.32, 23.42], [2.99, 5.44, 23.61], [3.22, 3.27, 24.07], [3.12, 1.22, 24.41], [5.06, 0.32, 24.14], [4.96, 6.2, 24.42], [0.21, 5.37, 24.6], [0.02, 3.28, 24.68], [0.11, 1.04, 24.97], [4.79, 4.23, 25.07], [1.85, 3.37, 25.57], [0.88, 8.71, 7.26], [4.66, 7.84, 7.71], [2.62, 11.07, 7.8], [2.64, 8.8, 8.16], [2.48, 6.68, 8.19], [0.99, 12.46, 8.43], [4.41, 11.75, 8.71], [6.37, 10.86, 8.41], [6.26, 8.8, 8.7], [6.48, 6.64, 9.23], [4.26, 9.76, 9.41], [1.45, 8.93, 9.76], [0.74, 12.74, 10.4], [4.72, 12.02, 10.79], [6.02, 8.6, 10.99], [2.72, 12.96, 11.33], [2.53, 10.91, 11.48], [4.5, 9.97, 11.57], [1.21, 9.34, 11.75], [3.17, 8.42, 11.88], [6.21, 12.96, 12.03], [6.47, 10.76, 12.35], [0.97, 7.32, 12.53], [1.4, 13.1, 12.91], [4.28, 10.39, 13.59], [1.46, 9.6, 13.97], [5.99, 12.74, 14.16], [6.24, 10.52, 14.49], [6.04, 8.49, 14.65], [1.23, 7.58, 14.75], [4.73, 6.92, 14.91], [3.16, 12.58, 15.02], [2.96, 10.54, 15.18], [3.22, 8.33, 15.51], [0.97, 11.47, 15.7], [4.93, 10.68, 16.08], [1.03, 7.97, 16.76], [4.98, 7.18, 17.14], [2.74, 10.32, 17.33], [2.99, 8.1, 17.66], [6.04, 12.64, 17.81], [1.23, 11.73, 17.92], [4.73, 11.07, 18.08], [-0.09, 10.16, 18.19], [6.49, 8.13, 18.34], [3.22, 12.48, 18.67], [4.5, 9.05, 18.86], [1.68, 8.26, 19.24], [1.03, 12.12, 19.93], [4.97, 11.35, 20.3], [6.26, 7.9, 20.49], [2.98, 12.26, 20.82], [2.77, 10.23, 20.96], [4.74, 9.31, 21.08], [1.46, 8.68, 21.26], [3.42, 7.74, 21.34], [6.49, 12.27, 21.5], [-0.06, 10.06, 21.83], [1.24, 6.63, 22.05], [1.69, 12.48, 22.43], [4.5, 9.7, 23.07], [1.7, 8.89, 23.42], [6.24, 12.01, 23.61], [6.48, 9.83, 24.07], [6.37, 7.78, 24.4], [1.54, 6.89, 24.15], [1.44, 12.77, 24.43], [3.47, 11.94, 24.61], [3.28, 9.85, 24.68], [3.38, 7.6, 24.96], [1.28, 10.79, 25.07], [5.11, 9.95, 25.55], [5.92, 2.96, 37.52], [5.5, 6.46, 37.5], [5.79, 6.28, 34.46], [5.54, 3.2, 34.46], [2.34, 6.25, 30.97], [5.4, 6.47, 30.96], [5.77, 6.26, 27.91], [5.48, 3.17, 27.99], [5.78, 9.52, 37.52], [5.36, 13.02, 37.5], [5.66, 12.84, 34.46], [5.41, 9.76, 34.46], [2.22, 12.84, 30.97], [5.28, 13.0, 30.97], [5.6, 12.8, 27.93], [5.37, 9.72, 28.06], [2.46, 6.24, 37.52], [2.05, 9.74, 37.5], [2.34, 9.56, 34.46], [2.09, 6.48, 34.46], [5.72, 9.54, 31.16], [1.99, 9.74, 31.07], [2.32, 9.54, 28.01], [2.02, 6.46, 27.89], [2.32, 12.81, 37.52], [2.18, 3.17, 37.5], [2.47, 2.99, 34.46], [1.95, 13.05, 34.46], [5.87, 2.97, 31.04], [2.13, 3.17, 31.14], [2.43, 3.02, 28.03], [1.85, 13.07, 27.91]], "largest_force_eV_per_A": 0.046}, "notes_on_the_results": {"known_limit": "So thin a slab of Bi(01-12) tends to pair its four planes into two bilayers, and then lacks the bulk's interior. Against measurements of liquid metals on crystals with a gap, this method's works of separation did worse than predicting no change. They are those of ideal, clean faces, and can be many times the measured ones, above all on diamond, SiC and nitrides."}, "run_times": ["structure search with the learned potential PET-MAD and D3 (176 atoms): 291 s on 16 vCPUs (AMD EPYC).", "r²SCAN+rVV10 potentials and edges of a bulk crystal in our DFT code (12 atoms): 6 s on 16 vCPUs (AMD EPYC).", "HSE06 band edges of a bulk crystal in our DFT code (12 atoms): 7 s on 16 vCPUs (AMD EPYC).", "r²SCAN+rVV10 relaxation of a slab in our DFT code, 3 runs (32 to 176 atoms): 37 to 869 s each on 16 vCPUs (AMD EPYC).", "r²SCAN+rVV10 single point of a slab in our DFT code (176 atoms): 326 s on 60 vCPUs (AMD EPYC).", "r²SCAN+rVV10 single point of a slab in our DFT code, 2 runs (32 to 144 atoms): 37 to 228 s each on 16 vCPUs (AMD EPYC)."]}